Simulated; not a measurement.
{"material": "amorphous Sr₆₀Si₃₅Al₅ oxynitride with 16% N", "family": "silicate, aluminate and oxynitride glasses", "design": {"Al": 5, "Mg": 0, "Sr": 60, "La": 0, "Y": 0, "Sc": 0, "Ta": 0, "Ti": 0, "nitrogen": 16}, "nominal_atomic_percent": {"Sr": 26.39, "Si": 15.4, "Al": 2.2, "O": 47.05, "N": 8.96}, "method": "One small cell of this glass, which a learned potential quenched from the melt. r²SCAN in the DFT code relaxed the atoms without spin, in a cell whose volume the potential had set, and HSE06 was run on the result. A gap lies between a cell's highest filled and lowest empty levels at Γ, so tail and defect states count. The formation energy is from the elements' crystals and O₂ and N₂ molecules, with no correction. The quench is many orders of magnitude faster than any real melt's, and the glass has no hydrogen or pores, so a deposited film may be denser or lighter. This composition may crystallise, unmix or lose nitrogen when it is really melted.", "check_against_measurements": "None of these values has been checked against measurements.", "atoms_in_the_cell": {"Al": 1, "N": 7, "O": 39, "Si": 13, "Sr": 22}, "shows_crystalline_order": false, "formation_energy_ev_per_atom": -2.835, "r2scan_gap_ev": 2.873, "hse06_gap_ev": 3.737, "relaxation": {"converged": true, "steps": 6, "energy_change_ev": -0.111, "largest_force_left_ev_per_angstrom": 0.039}, "structure_from_the_learned_potential": {"cubic_cell_side_angstrom": 10.905, "positions_angstrom": {"Al": [[10.567, 5.972, 10.678]], "N": [[3.059, 8.695, 3.691], [9.564, 6.882, 3.877], [4.51, 10.76, 9.857], [3.278, 0.119, 7.386], [7.686, 8.474, 6.348], [6.875, 9.427, 9.012], [4.653, 4.995, 8.909]], "O": [[1.202, 2.794, 9.542], [9.801, 8.79, 1.9], [1.929, 7.269, 1.601], [9.469, 4.926, 9.761], [9.158, 2.853, 8.07], [1.183, 10.605, 2.846], [3.757, 0.115, 2.452], [9.602, 6.115, 1.249], [9.001, 10.438, 4.624], [3.437, 3.724, 6.647], [2.677, 0.321, 4.847], [6.547, 3.552, 10.399], [5.096, 2.633, 3.545], [3.713, 8.478, 8.413], [6.683, 4.728, 3.367], [4.348, 6.577, 2.504], [5.289, 8.091, 10.755], [9.406, 9.659, 8.244], [0.812, 1.182, 6.684], [6.406, 10.181, 4.337], [7.327, 4.882, 8.201], [0.29, 3.25, 4.532], [9.71, 5.357, 7.138], [7.321, 2.684, 4.978], [10.869, 7.542, 10.029], [7.41, 2.331, 2.263], [4.754, 6.052, 6.386], [7.518, 7.575, 1.936], [1.841, 10.028, 9.526], [7.51, 0.04, 6.747], [0.337, 3.095, 1.273], [9.202, 0.599, 10.835], [1.223, 9.461, 6.288], [1.203, 5.1, 10.834], [2.907, 3.012, 0.68], [2.268, 6.179, 4.09], [2.366, 5.954, 7.62], [5.805, 2.621, 8.047], [6.518, 10.337, 0.666]], "Si": [[1.943, 0.049, 6.366], [3.334, 10.044, 8.801], [1.44, 3.466, 0.11], [7.634, 9.879, 5.336], [8.961, 4.464, 8.271], [9.087, 7.325, 2.342], [7.88, 9.529, 7.682], [3.798, 5.136, 7.411], [2.868, 7.187, 2.922], [2.701, 10.299, 3.428], [5.711, 9.629, 10.273], [6.701, 3.092, 3.538], [6.044, 3.997, 8.888]], "Sr": [[4.295, 4.81, 4.336], [10.83, 7.718, 7.684], [0.954, 3.848, 6.79], [6.212, 5.729, 1.163], [0.258, 5.169, 3.087], [5.902, 7.242, 8.261], [3.154, 7.931, 6.094], [10.85, 8.954, 4.219], [5.015, 1.64, 1.187], [9.458, 1.813, 5.631], [7.311, 1.124, 9.174], [8.748, 8.947, 10.606], [5.417, 8.916, 2.447], [5.229, 1.258, 5.743], [1.745, 2.089, 3.004], [8.959, 3.022, 0.483], [7.931, 5.941, 5.333], [0.001, 0.712, 8.989], [1.039, 9.303, 0.768], [2.944, 6.774, 10.14], [8.336, 0.033, 2.257], [3.506, 2.183, 8.877]]}}, "structure_relaxed_by_dft": {"cubic_cell_side_angstrom": 10.905, "positions_angstrom": {"Al": [[10.553, 5.985, 10.683]], "N": [[3.042, 8.7, 3.694], [9.617, 6.861, 3.873], [4.535, 10.75, 9.876], [3.324, 0.095, 7.362], [7.697, 8.448, 6.355], [6.891, 9.378, 9.029], [4.617, 4.971, 8.891]], "O": [[1.195, 2.801, 9.53], [9.808, 8.796, 1.911], [1.998, 7.299, 1.552], [9.445, 4.941, 9.764], [9.126, 2.851, 8.134], [1.203, 10.608, 2.815], [3.785, 0.107, 2.474], [9.577, 6.144, 1.241], [8.99, 10.428, 4.619], [3.403, 3.737, 6.632], [2.649, 0.336, 4.839], [6.534, 3.527, 10.375], [5.08, 2.638, 3.549], [3.716, 8.475, 8.435], [6.697, 4.709, 3.365], [4.388, 6.609, 2.536], [5.309, 8.048, 10.767], [9.429, 9.638, 8.26], [0.831, 1.185, 6.701], [6.389, 10.165, 4.401], [7.304, 4.893, 8.202], [0.239, 3.256, 4.535], [9.701, 5.332, 7.142], [7.332, 2.644, 4.936], [10.88, 7.548, 10.02], [7.374, 2.318, 2.233], [4.722, 6.063, 6.382], [7.517, 7.604, 2.019], [1.857, 10.095, 9.517], [7.554, 0.023, 6.782], [0.322, 3.072, 1.254], [9.178, 0.629, 10.829], [1.231, 9.458, 6.299], [1.181, 5.1, 10.844], [2.898, 3.019, 0.656], [2.27, 6.151, 4.016], [2.337, 5.968, 7.61], [5.79, 2.625, 8.018], [6.529, 10.304, 0.676]], "Si": [[1.955, 0.048, 6.372], [3.356, 10.051, 8.803], [1.424, 3.467, 0.098], [7.642, 9.88, 5.364], [8.939, 4.466, 8.285], [9.095, 7.337, 2.366], [7.903, 9.497, 7.701], [3.761, 5.145, 7.393], [2.883, 7.196, 2.902], [2.706, 10.308, 3.429], [5.711, 9.595, 10.303], [6.685, 3.072, 3.52], [6.021, 3.988, 8.876]], "Sr": [[4.312, 4.828, 4.325], [10.902, 7.732, 7.688], [0.934, 3.831, 6.792], [6.233, 5.788, 1.18], [0.265, 5.158, 3.042], [5.913, 7.217, 8.239], [3.207, 7.988, 6.096], [10.87, 8.95, 4.215], [4.979, 1.617, 1.168], [9.446, 1.8, 5.661], [7.266, 1.129, 9.155], [8.781, 8.991, 10.608], [5.413, 8.934, 2.489], [5.232, 1.287, 5.755], [1.707, 2.098, 3.012], [8.941, 3.03, 0.471], [7.971, 5.94, 5.299], [10.882, 0.748, 9.002], [1.061, 9.312, 0.746], [2.957, 6.735, 10.134], [8.316, 0.031, 2.256], [3.484, 2.187, 8.878]]}}, "run_times": ["a learned potential's quench at 7 K/ps in LAMMPS, 4 melts to a run, 4 runs (398 to 400 atoms): 2,754 to 3,419 s each on 4 vCPUs (AMD EPYC).", "a learned potential's quench of 6 small cells in LAMMPS (80 atoms): 174 s on 4 vCPUs (AMD EPYC).", "r²SCAN relaxation, 6 runs (79 to 84 atoms): 22 to 82 s each on 16 vCPUs (AMD EPYC, Intel Xeon).", "r²SCAN single point, 6 runs (79 to 84 atoms): 11 to 35 s each on 16 vCPUs (Intel Xeon).", "HSE06 single point, 6 runs (79 to 84 atoms): 25 to 48 s each on 16 vCPUs (Intel Xeon)."]}